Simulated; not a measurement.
{"material": "Pmn2₁ Cu₂HgSiSe₄(110) on P2₁/m V₂O₅(001)", "family": "junctions of semiconductors and insulators", "design": {"substrate": "V2O5", "film": "Cu2HgSiSe4", "fit": 1}, "method": "One abrupt interface between two stoichiometric slabs in vacuum, at 0 K, with the film strained to the substrate. Indices are on the axes of each space group's standard setting. Each crystal was relaxed beforehand in r²SCAN+rVV10 in VASP. The learned potential PET-MAD ranked its faces and endings, and with D3 chose the arrangement, and but for magnetic metals and some other magnets set the film's thinning and inner displacements and each slab's far face, which DFT holds as they are. r²SCAN+rVV10 in our DFT code (PAW, 480 eV, dipole correction) relaxed up to 6 Å on each side of the interface, and the same atoms of each slab alone, for up to three pairs of endings. The values are those of the pair with the highest work of separation less the cost of its two cuts, which is the potential's less what the bare slabs gain in DFT. Band edges are those of the unstrained bulk crystals in HSE06, plus any spin–orbit shift from r²SCAN in VASP, lined up by the atoms' potentials in each slab's middle, and followed to the interface along any field there.", "check_against_measurements": {"summary": "The valence offsets were compared with published measurements on 103 pairs, whatever face was measured, and the conduction offsets on 40, many of them derived from measured gaps. They were 0.91 and 0.93 eV off (root mean square). Half of the valence offsets were within 0.38 eV, but 19 missed by over 1 eV, and the worst by 3.9 eV. Sorted afterwards, those with a face that is said to be made neutral by a partly filled plane, or with a warning of a field, did no better than predicting no change, and those with a gap of over 6 eV were about 1.2 eV off. The work and the dipole are unchecked. About a fifth of the library was added after this comparison: most of its magnets, ordered alloys and semimetals, every crystal of over 24 atoms, and those with Pr, Nd or a noble gas.", "properties": {"valence offset": {"bar": "missed, with a mean error in a change of 0.92 eV, against a bar of 0.35 and 1.76 for predicting no change", "least_change_taken_as_resolved": "0.95 eV"}, "conduction offset": {"bar": "missed, with a mean error in a change of 0.70 eV, against a bar of 0.35 and 1.42 for predicting no change", "least_change_taken_as_resolved": "0.95 eV"}}}, "warnings": ["Spin–orbit coupling may close or invert Cu₂HgSiSe₄'s gap, which these edges don't allow for, so they may be out by a few tenths of an eV.", "Nothing tests how far the two crystals would react in time, or whether this interface could be grown. Other faces, endings or oxygen contents can give very different values."], "caution": "Some of these results are doubtful; see the notes after them.", "substrate": {"formula": "V2O5", "space_group": "P2_1/m", "lattice_lengths_A": [6.248, 3.549, 6.996], "face": "(001)", "cells_in_the_ending": 1, "outer_planes_before_relaxing": "O, VO at 1.5 Å, O₂ at 2.2 Å, V at 2.8 Å", "on_the_relaxed_bare_face": "each element's outermost atom lies at a depth of 0.0 Å for O and 1.5 Å for V", "hse06_gap_eV": 2.83, "r2scan_rvv10_gap_without_spin_orbit_coupling_eV": 1.75, "spin_orbit_coupling_included": false, "bare_ionisation_energy_eV": 9.77, "bare_electron_affinity_eV": 6.94}, "film": {"formula": "Cu2HgSiSe4", "space_group": "Pmn2_1", "lattice_lengths_A": [8.003, 6.772, 6.574], "face": "(110)", "cells_in_the_ending": 1, "outer_planes_before_relaxing": "HgSe, CuSe at 0.4 Å, CuSe at 1.3 Å, SiSe at 1.8 Å", "on_the_relaxed_bare_face": "each element's outermost atom lies at a depth of 0.0 Å for Se, 0.7 Å for Hg, 1.1 Å for Cu and 1.7 Å for Si", "note": "The lattice lengths are the unstrained crystal's, and the bare levels the strained film's.", "hse06_gap_eV": 1.04, "r2scan_rvv10_gap_without_spin_orbit_coupling_eV": 0.31, "spin_orbit_coupling_included": true, "bare_ionisation_energy_eV": 5.35, "bare_electron_affinity_eV": 4.31}, "fit": "1 cell of Cu₂HgSiSe₄(110) on 3 of V₂O₅(001), with [001] along [100], in 66.5 Å² and 206 atoms; the film is strained by +1.6% and −5.0% in the plane and +1.5% along its normal", "values": {"valence_offset_eV": 2.01, "conduction_offset_eV": 0.22, "work_of_separation_J_per_m2": 0.3, "shortest_distance_across_A": 2.64, "interface_dipole_eV": -2.41, "alignment": "staggered (type II), with the lower conduction edge in V₂O₅ and the higher valence edge in Cu₂HgSiSe₄"}, "standard_errors": {"valence_offset_eV": 0.2, "conduction_offset_eV": 0.2, "interface_dipole_eV": 0.2}, "definitions": {"valence_offset_eV": "The film's valence edge less the substrate's.", "conduction_offset_eV": "The film's conduction edge less the substrate's.", "work_of_separation_J_per_m2": "The energy to part the interface into two relaxed slabs, with the film still strained.", "shortest_distance_across_A": "The shortest distance between an atom of the substrate and one of the film.", "interface_dipole_eV": "How far joining raises the film's levels against the substrate's, from where a common vacuum level puts them.", "standard_errors": "Rough allowances for tied endings, a field in a slab, charge in r²SCAN's bands or a semimetal's gap on the k-mesh. They aren't statistical, and leave out the method's own error."}, "search": ["the learned potential PET-MAD, with D3's dispersion, relaxed 32 placings, and has a work of separation of 0.41 J/m² for this one", "V₂O₅ ends, before relaxing and in one cell of its face, in O, VO at 1.5 Å, O₂ at 2.2 Å, V at 2.8 Å", "Cu₂HgSiSe₄ ends, before relaxing and in one cell of its face, in HgSe, CuSe at 0.4 Å, CuSe at 1.3 Å, SiSe at 1.8 Å"], "other_endings": [], "bonding": "shortest distance across 2.64 Å (Hg–O, the film's atom first); contacts within 1.17 times their covalent radii and 0.7 Å of both atoms' shortest: none", "structure": {"cell_A": [[0.0, 6.248, 0.0], [-10.647, 0.0, 0.0], [0.0, 0.0, 61.44]], "symbols": "O O V O O V O O V O O V O O O O V O O V O O V O O V O O O O V O O V O O V O O V O O O O V O O V O O V O O V O O O O V O O V O O V O O V O O O O V O O V O O V O O V O O O O V O O V O O V O O V O O O O V O O V O O V O O V O O O O V O O V O O V O O V O O Hg Se Cu Se Cu Se Si Se Se Si Se Cu Se Cu Se Hg Hg Se Cu Se Cu Se Si Se Se Si Se Cu Se Cu Se Hg Hg Se Cu Se Cu Se Si Se Se Si Se Cu Se Cu Se Hg Hg Se Cu Se Cu Se Si Se Se Si Se Cu Se Cu Se Hg Hg Se Cu Se Cu Se Si Se Se Si Se Cu Se Cu Se Hg", "substrate_atoms": 126, "positions_from_the_learned_potential_A": [[-4.43, 1.88, 6.82], [-4.44, 5.88, 8.2], [-4.43, 1.48, 8.32], [-6.21, 1.51, 8.94], [-4.44, 3.38, 9.07], [-4.44, 4.91, 9.62], [-6.21, 5.21, 10.08], [-4.44, 0.82, 10.56], [-6.21, 1.13, 11.01], [-6.21, 2.66, 11.54], [-4.44, 4.53, 11.71], [-6.21, 4.57, 12.32], [-6.21, 0.15, 12.44], [-4.44, 1.95, 13.81], [-6.21, 4.15, 13.82], [-4.44, 5.95, 15.19], [-4.44, 1.55, 15.34], [-6.21, 1.56, 15.94], [-4.44, 3.43, 16.09], [-4.44, 4.97, 16.62], [-6.21, 5.29, 17.09], [-4.44, 0.85, 17.54], [-6.21, 1.16, 18.01], [-6.21, 2.71, 18.54], [-4.44, 4.58, 18.69], [-6.21, 4.58, 19.29], [-6.21, 0.19, 19.44], [-4.44, 1.99, 20.81], [-6.21, 4.18, 20.82], [-4.43, 6.02, 22.21], [-4.44, 1.61, 22.32], [-6.2, 1.63, 22.94], [-4.44, 3.5, 23.09], [-4.44, 5.03, 23.62], [-6.21, 5.34, 24.1], [-4.43, 0.95, 24.58], [-6.21, 1.27, 25.01], [-6.2, 2.79, 25.56], [-4.43, 4.67, 25.73], [-6.23, 4.71, 26.3], [-6.21, 0.29, 26.46], [-6.3, 4.28, 27.81], [-0.88, 1.88, 6.82], [-0.89, 5.88, 8.2], [-0.89, 1.48, 8.32], [-2.66, 1.51, 8.94], [-0.89, 3.38, 9.07], [-0.89, 4.91, 9.62], [-2.66, 5.21, 10.08], [-0.89, 0.82, 10.56], [-2.67, 1.13, 11.01], [-2.66, 2.66, 11.54], [-0.89, 4.53, 11.71], [-2.66, 4.57, 12.32], [-2.66, 0.15, 12.44], [-0.89, 1.95, 13.81], [-2.66, 4.15, 13.82], [-0.89, 5.95, 15.19], [-0.89, 1.55, 15.34], [-2.66, 1.56, 15.94], [-0.89, 3.43, 16.09], [-0.89, 4.97, 16.62], [-2.66, 5.29, 17.09], [-0.89, 0.85, 17.54], [-2.66, 1.16, 18.01], [-2.66, 2.71, 18.54], [-0.89, 4.58, 18.69], [-2.66, 4.58, 19.29], [-2.66, 0.19, 19.44], [-0.89, 1.99, 20.81], [-2.66, 4.18, 20.82], [-0.89, 6.02, 22.2], [-0.88, 1.61, 22.32], [-2.66, 1.63, 22.94], [-0.88, 3.5, 23.07], [-0.88, 5.03, 23.61], [-2.66, 5.33, 24.09], [-0.88, 0.97, 24.56], [-2.66, 1.29, 24.96], [-2.65, 2.8, 25.53], [-0.87, 4.67, 25.64], [-2.65, 4.77, 26.24], [-2.64, 0.3, 26.45], [-2.5, 4.28, 27.74], [-7.98, 1.88, 6.82], [-7.99, 5.88, 8.2], [-7.98, 1.48, 8.32], [-9.76, 1.51, 8.94], [-7.99, 3.38, 9.07], [-7.99, 4.91, 9.62], [-9.76, 5.21, 10.08], [-7.99, 0.82, 10.56], [-9.76, 1.13, 11.01], [-9.76, 2.66, 11.54], [-7.99, 4.53, 11.71], [-9.76, 4.57, 12.32], [-9.76, 0.15, 12.44], [-7.99, 1.95, 13.81], [-9.76, 4.15, 13.82], [-7.99, 5.95, 15.19], [-7.99, 1.55, 15.34], [-9.76, 1.56, 15.94], [-7.99, 3.43, 16.09], [-7.99, 4.97, 16.62], [-9.76, 5.29, 17.09], [-7.99, 0.85, 17.54], [-9.76, 1.16, 18.01], [-9.76, 2.71, 18.54], [-7.99, 4.58, 18.69], [-9.76, 4.58, 19.29], [-9.76, 0.19, 19.44], [-7.99, 1.99, 20.81], [-9.76, 4.18, 20.82], [-7.97, 6.02, 22.2], [-7.98, 1.61, 22.32], [-9.75, 1.63, 22.94], [-7.97, 3.5, 23.09], [-7.98, 5.03, 23.61], [-9.75, 5.34, 24.07], [-7.98, 0.96, 24.57], [-9.75, 1.28, 24.99], [-9.76, 2.79, 25.56], [-7.99, 4.66, 25.7], [-9.77, 4.72, 26.29], [-9.77, 0.29, 26.44], [-9.82, 4.3, 27.81], [-6.48, 2.48, 53.92], [-6.95, 4.94, 54.62], [-4.96, 5.47, 53.53], [-4.17, 1.37, 54.12], [-0.0, 2.67, 52.66], [-10.45, 4.74, 53.62], [-8.41, 5.39, 52.92], [-8.59, 1.43, 52.78], [-3.37, 4.4, 52.22], [-3.6, 2.16, 52.05], [-1.54, 1.25, 51.69], [-1.11, 5.07, 51.68], [-7.69, 4.59, 50.87], [-7.39, 2.22, 50.88], [-5.11, 1.69, 50.38], [-5.12, 5.29, 50.4], [-0.59, 2.19, 49.38], [-0.62, 4.82, 49.35], [-8.95, 5.34, 48.98], [-8.68, 1.44, 48.94], [-4.29, 2.21, 48.21], [-4.19, 4.56, 47.94], [-2.06, 5.34, 47.63], [-2.22, 1.35, 47.46], [-7.88, 4.47, 47.05], [-8.02, 2.22, 46.89], [-5.89, 1.44, 46.58], [-5.79, 5.34, 46.32], [-1.4, 4.57, 45.58], [-1.13, 2.22, 45.54], [-9.47, 1.71, 45.18], [-9.5, 5.33, 45.13], [-5.03, 2.19, 44.13], [-5.06, 4.82, 44.1], [-2.75, 5.34, 43.73], [-2.48, 1.44, 43.69], [-8.73, 2.21, 42.96], [-8.63, 4.56, 42.69], [-6.5, 5.34, 42.39], [-6.66, 1.35, 42.21], [-1.68, 4.47, 41.81], [-1.81, 2.22, 41.64], [-10.33, 1.44, 41.33], [-10.24, 5.34, 41.07], [-5.85, 4.57, 40.33], [-5.58, 2.22, 40.29], [-3.27, 1.71, 39.93], [-3.3, 5.33, 39.88], [-9.48, 2.19, 38.88], [-9.5, 4.82, 38.86], [-7.19, 5.34, 38.48], [-6.92, 1.44, 38.44], [-2.53, 2.21, 37.71], [-2.43, 4.56, 37.45], [-0.29, 5.34, 37.14], [-0.46, 1.35, 36.97], [-6.12, 4.47, 36.56], [-6.26, 2.22, 36.39], [-4.13, 1.44, 36.08], [-4.03, 5.34, 35.83], [-10.29, 4.57, 35.09], [-10.02, 2.22, 35.05], [-7.72, 1.69, 34.7], [-7.77, 5.32, 34.68], [-3.15, 2.15, 33.57], [-3.22, 4.8, 33.69], [-0.94, 5.33, 33.16], [-0.6, 1.45, 33.13], [-7.21, 1.99, 32.34], [-6.86, 4.42, 32.36], [-4.75, 5.27, 32.04], [-4.95, 1.28, 31.83], [-10.47, 4.55, 31.23], [-10.55, 2.26, 31.04], [-8.49, 1.61, 30.39], [-8.41, 5.74, 31.25], [-4.2, 4.46, 30.03], [-3.34, 2.31, 30.47], [-1.36, 1.8, 29.34], [-1.92, 5.63, 29.95]], "relaxed_positions_A": [[-4.43, 1.88, 6.82], [-4.44, 5.88, 8.2], [-4.43, 1.48, 8.32], [-6.21, 1.51, 8.94], [-4.44, 3.38, 9.07], [-4.44, 4.91, 9.62], [-6.21, 5.21, 10.08], [-4.44, 0.82, 10.56], [-6.21, 1.13, 11.01], [-6.21, 2.66, 11.54], [-4.44, 4.53, 11.71], [-6.21, 4.57, 12.32], [-6.21, 0.15, 12.44], [-4.44, 1.95, 13.81], [-6.21, 4.15, 13.82], [-4.44, 5.95, 15.19], [-4.44, 1.55, 15.34], [-6.21, 1.56, 15.94], [-4.44, 3.43, 16.09], [-4.44, 4.97, 16.62], [-6.21, 5.29, 17.09], [-4.44, 0.85, 17.54], [-6.21, 1.16, 18.01], [-6.21, 2.71, 18.54], [-4.44, 4.58, 18.69], [-6.21, 4.58, 19.29], [-6.21, 0.19, 19.44], [-4.44, 1.99, 20.81], [-6.21, 4.18, 20.82], [-4.43, 6.01, 22.21], [-4.44, 1.62, 22.32], [-6.2, 1.62, 22.93], [-4.44, 3.5, 23.09], [-4.44, 5.04, 23.62], [-6.21, 5.34, 24.1], [-4.43, 0.92, 24.55], [-6.21, 1.23, 25.01], [-6.2, 2.77, 25.56], [-4.43, 4.65, 25.73], [-6.22, 4.65, 26.3], [-6.21, 0.26, 26.45], [-6.29, 4.23, 27.81], [-0.88, 1.88, 6.82], [-0.89, 5.88, 8.2], [-0.89, 1.48, 8.32], [-2.66, 1.51, 8.94], [-0.89, 3.38, 9.07], [-0.89, 4.91, 9.62], [-2.66, 5.21, 10.08], [-0.89, 0.82, 10.56], [-2.67, 1.13, 11.01], [-2.66, 2.66, 11.54], [-0.89, 4.53, 11.71], [-2.66, 4.57, 12.32], [-2.66, 0.15, 12.44], [-0.89, 1.95, 13.81], [-2.66, 4.15, 13.82], [-0.89, 5.95, 15.19], [-0.89, 1.55, 15.34], [-2.66, 1.56, 15.94], [-0.89, 3.43, 16.09], [-0.89, 4.97, 16.62], [-2.66, 5.29, 17.09], [-0.89, 0.85, 17.54], [-2.66, 1.16, 18.01], [-2.66, 2.71, 18.54], [-0.89, 4.58, 18.69], [-2.66, 4.58, 19.29], [-2.66, 0.19, 19.44], [-0.89, 1.99, 20.81], [-2.66, 4.18, 20.82], [-0.89, 6.01, 22.19], [-0.88, 1.62, 22.32], [-2.66, 1.63, 22.93], [-0.88, 3.49, 23.07], [-0.87, 5.03, 23.6], [-2.66, 5.34, 24.1], [-0.88, 0.93, 24.54], [-2.66, 1.25, 24.98], [-2.66, 2.77, 25.54], [-0.87, 4.66, 25.65], [-2.64, 4.7, 26.24], [-2.64, 0.27, 26.44], [-2.5, 4.25, 27.76], [-7.98, 1.88, 6.82], [-7.99, 5.88, 8.2], [-7.98, 1.48, 8.32], [-9.76, 1.51, 8.94], [-7.99, 3.38, 9.07], [-7.99, 4.91, 9.62], [-9.76, 5.21, 10.08], [-7.99, 0.82, 10.56], [-9.76, 1.13, 11.01], [-9.76, 2.66, 11.54], [-7.99, 4.53, 11.71], [-9.76, 4.57, 12.32], [-9.76, 0.15, 12.44], [-7.99, 1.95, 13.81], [-9.76, 4.15, 13.82], [-7.99, 5.95, 15.19], [-7.99, 1.55, 15.34], [-9.76, 1.56, 15.94], [-7.99, 3.43, 16.09], [-7.99, 4.97, 16.62], [-9.76, 5.29, 17.09], [-7.99, 0.85, 17.54], [-9.76, 1.16, 18.01], [-9.76, 2.71, 18.54], [-7.99, 4.58, 18.69], [-9.76, 4.58, 19.29], [-9.76, 0.19, 19.44], [-7.99, 1.99, 20.81], [-9.76, 4.18, 20.82], [-7.97, 6.01, 22.2], [-7.98, 1.62, 22.32], [-9.75, 1.62, 22.93], [-7.98, 3.5, 23.08], [-7.98, 5.03, 23.61], [-9.75, 5.35, 24.08], [-7.98, 0.93, 24.55], [-9.75, 1.24, 25.0], [-9.76, 2.77, 25.56], [-7.99, 4.65, 25.7], [-9.76, 4.67, 26.3], [-9.77, 0.26, 26.43], [-9.8, 4.27, 27.82], [-6.49, 2.49, 53.93], [-6.96, 4.94, 54.63], [-4.97, 5.47, 53.54], [-4.18, 1.38, 54.12], [-0.02, 2.67, 52.66], [-10.47, 4.74, 53.62], [-8.42, 5.39, 52.93], [-8.6, 1.43, 52.78], [-3.38, 4.41, 52.23], [-3.61, 2.16, 52.06], [-1.55, 1.26, 51.69], [-1.12, 5.08, 51.69], [-7.7, 4.59, 50.87], [-7.4, 2.23, 50.89], [-5.12, 1.69, 50.39], [-5.13, 5.29, 50.41], [-0.6, 2.19, 49.38], [-0.63, 4.83, 49.36], [-8.97, 5.34, 48.98], [-8.69, 1.44, 48.94], [-4.3, 2.21, 48.21], [-4.2, 4.57, 47.95], [-2.07, 5.34, 47.64], [-2.23, 1.35, 47.47], [-7.89, 4.48, 47.06], [-8.03, 2.22, 46.89], [-5.9, 1.44, 46.58], [-5.8, 5.34, 46.33], [-1.41, 4.57, 45.59], [-1.14, 2.22, 45.55], [-9.48, 1.71, 45.19], [-9.51, 5.33, 45.14], [-5.04, 2.19, 44.14], [-5.07, 4.83, 44.11], [-2.76, 5.34, 43.74], [-2.49, 1.44, 43.7], [-8.75, 2.21, 42.97], [-8.64, 4.57, 42.7], [-6.51, 5.34, 42.4], [-6.67, 1.35, 42.22], [-1.69, 4.48, 41.81], [-1.82, 2.22, 41.65], [-10.34, 1.44, 41.34], [-10.25, 5.34, 41.08], [-5.86, 4.57, 40.34], [-5.59, 2.22, 40.3], [-3.28, 1.71, 39.94], [-3.31, 5.33, 39.89], [-9.49, 2.19, 38.89], [-9.51, 4.83, 38.86], [-7.2, 5.34, 38.49], [-6.93, 1.44, 38.45], [-2.54, 2.21, 37.72], [-2.44, 4.57, 37.46], [-0.31, 5.34, 37.15], [-0.47, 1.35, 36.98], [-6.13, 4.48, 36.57], [-6.27, 2.22, 36.4], [-4.14, 1.44, 36.09], [-4.04, 5.34, 35.84], [-10.3, 4.57, 35.1], [-10.03, 2.22, 35.06], [-7.73, 1.7, 34.7], [-7.79, 5.33, 34.71], [-3.19, 2.15, 33.59], [-3.22, 4.8, 33.7], [-0.94, 5.34, 33.16], [-0.63, 1.45, 33.15], [-7.17, 2.0, 32.35], [-6.88, 4.42, 32.39], [-4.76, 5.25, 32.05], [-4.95, 1.27, 31.8], [-10.5, 4.53, 31.23], [-10.58, 2.24, 31.07], [-8.5, 1.6, 30.44], [-8.45, 5.72, 31.28], [-4.22, 4.43, 30.03], [-3.33, 2.28, 30.43], [-1.34, 1.78, 29.31], [-1.94, 5.62, 29.94]], "largest_force_eV_per_A": 0.016}, "notes_on_the_results": {"warnings": ["In r²SCAN's narrower gaps the two crystals' bands overlap, so charge that passes between them may make the offsets too small."]}, "run_times": ["structure search with the learned potential PET-MAD and D3 (206 atoms): 689 s on 16 vCPUs (AMD EPYC).", "r²SCAN+rVV10 potentials and edges of a bulk crystal in our DFT code, 2 runs (14 to 16 atoms): 6 to 11 s each on 16 vCPUs (AMD EPYC).", "HSE06 band edges of a bulk crystal in our DFT code, 2 runs (14 to 16 atoms): 11 to 12 s each on 16 vCPUs (AMD EPYC).", "r²SCAN+rVV10 relaxation of a slab in our DFT code, 3 runs (80 to 206 atoms): 81 to 1,210 s each on 16 vCPUs (AMD EPYC).", "r²SCAN+rVV10 single point of a slab in our DFT code, 3 runs (80 to 206 atoms): 43 to 380 s each on 16 vCPUs (AMD EPYC)."]}